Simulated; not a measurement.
{"material": "I4/mcm CuAl₂(110) on P6₃/mmc LaSeF(0001)", "family": "metals on semiconductors and insulators", "design": {"substrate": "LaSeF", "film": "CuAl2", "fit": 1}, "method": "One abrupt interface between two stoichiometric slabs in vacuum, at 0 K, with the film strained to the substrate. Indices are on the axes of each space group's standard setting. Each crystal was relaxed beforehand in r²SCAN+rVV10 in VASP. The learned potential PET-MAD ranked its faces and endings, and with D3 chose the arrangement, and but for magnetic metals and some other magnets set the film's thinning and inner displacements and each slab's far face, which DFT holds as they are. r²SCAN+rVV10 in our DFT code (PAW, 480 eV, dipole correction) relaxed up to 6 Å on each side of the interface, and the same atoms of each slab alone, for up to three pairs of endings. The values are those of the pair with the highest work of separation less the cost of its two cuts, which is the potential's less what the bare slabs gain in DFT. Band edges are those of the unstrained bulk crystals in HSE06, plus any spin–orbit shift from r²SCAN in VASP, lined up by the atoms' potentials in each slab's middle, and followed to the interface along any field there.", "check_against_measurements": {"summary": "The barriers were compared with published measurements on 249 pairs, whatever face was measured and with a pair's two barriers related by its measured gap, and were 0.45 eV off for electrons and 0.53 for holes (root mean square), with the largest misses on wide gaps. Their differences between two substrates under one metal beat predicting none, though for electrons only narrowly without the gaps of over 5 eV, but those between two metals on one substrate didn't: they were 0.44 eV off against 0.38, though 70% of those measured at 0.2 eV or more had the right sign. The works were compared with those of 62 pairs, mostly from liquid drops on ceramics or glass and then raised by 28% (the median by which the solid metals' calculated surface energies exceed their liquids' measured surface tensions), and were 0.76 J/m² too high on average, most of all on nitrides, SiC and diamond, and their differences were worse than predicting none (1.04 against 0.54 J/m²). The dipole is unchecked. Where two metals' barriers were calculated to differ by 0.65 eV or more, the measured difference was typically a third of that, so a ranking of metals is the calculation's, and may not hold in real contacts. The 25 electron barriers that were calculated at 0.6 eV or less, with 1.5 eV or more for holes, were 0.5 eV too low on average. About a fifth of the library was added after this comparison: most of its magnets, ordered alloys and semimetals, every crystal of over 24 atoms, and those with Pr, Nd or a noble gas. Eleven electron barriers with those metals, seven of them Cr's, were then 0.77 eV off, or 0.43 without Cr on BN, which was 2.2 eV too low. Three more were stopped unfinished.", "properties": {"electron barrier": {"bar": "missed, with an error in a change of substrate of 0.63 eV, against a bar of 0.40 and 1.31 for predicting no change", "least_change_taken_as_resolved": "0.65 eV"}, "hole barrier": {"bar": "missed, with an error in a change of substrate of 0.80 eV, against a bar of 0.40 and 1.71 for predicting no change", "least_change_taken_as_resolved": "0.8 eV"}}, "failed": {"a barrier's change between two metals on one substrate": "an error of 0.44 eV, against a bar of 0.40 and 0.38 for predicting no change", "work of separation": "an error in a change of 1.04 J/m², against a bar of 0.45 and 0.54 for predicting no change"}}, "known_limit": "Against measurements of liquid metals on crystals with a gap, this method's works of separation did worse than predicting no change. They are those of ideal, clean faces, and can be many times the measured ones, above all on diamond, SiC and nitrides.", "warnings": ["Nothing tests how far the two crystals would react in time, or whether this interface could be grown. Other faces, endings or oxygen contents can give very different values."], "caution": "Some of these results are doubtful; see the notes after them.", "substrate": {"formula": "LaSeF", "space_group": "P6_3/mmc", "lattice_lengths_A": [4.205, 4.205, 8.193], "face": "(0001)", "cells_in_the_ending": 2, "outer_planes_before_relaxing": "Se, La₂F₂ at 2.0 Å", "on_the_relaxed_bare_face": "each element's outermost atom lies at a depth of 0.0 Å for Se, 1.3 Å for F and 1.6 Å for La", "hse06_gap_eV": 2.45, "r2scan_rvv10_gap_without_spin_orbit_coupling_eV": 2.08, "spin_orbit_coupling_included": true, "bare_ionisation_energy_eV": 7.11, "bare_electron_affinity_eV": 4.66}, "film": {"formula": "CuAl2", "space_group": "I4/mcm", "lattice_lengths_A": [5.99, 5.99, 4.791], "face": "(110)", "cells_in_the_ending": 1, "outer_planes_before_relaxing": "Al₂, Al at 1.3 Å, Cu₂ at 2.1 Å, Al at 2.9 Å", "on_the_relaxed_bare_face": "each element's outermost atom lies at a depth of 0.0 Å for Al and 2.1 Å for Cu", "note": "The lattice lengths are the unstrained crystal's, and the bare levels the strained film's.", "bare_work_function_eV": 4.54}, "fit": "3 cells of CuAl₂(110) on 4 of LaSeF(0001), with [1-10] along [11-20], in 61.3 Å² and 114 atoms; the film is strained by +1.4% and −0.7% in the plane and −0.1% along its normal", "values": {"electron_barrier_eV": -0.09, "hole_barrier_eV": 2.53, "work_of_separation_J_per_m2": 0.83, "shortest_distance_across_A": 2.46, "interface_dipole_eV": -0.03}, "standard_errors": {"electron_barrier_eV": 0.2, "hole_barrier_eV": 0.2, "interface_dipole_eV": 0.2}, "definitions": {"electron_barrier_eV": "The substrate's conduction edge less the Fermi level.", "hole_barrier_eV": "The Fermi level less the substrate's valence edge.", "work_of_separation_J_per_m2": "The energy to part the interface into two relaxed slabs, with the film still strained.", "shortest_distance_across_A": "The shortest distance between an atom of the substrate and one of the film.", "interface_dipole_eV": "How far joining raises the film's levels against the substrate's, from where a common vacuum level puts them.", "standard_errors": "Rough allowances for tied endings, a field in a slab, charge in r²SCAN's bands or a semimetal's gap on the k-mesh. They aren't statistical, and leave out the method's own error."}, "search": ["the learned potential PET-MAD, with D3's dispersion, relaxed 64 placings of 4 pairs of endings, and has a work of separation of 1.03 J/m² for this one", "LaSeF(0001) is made neutral by a partly filled outer plane, and ends, before relaxing and in 2 cells of its face, in Se, La₂F₂ at 2.0 Å", "CuAl₂ ends, before relaxing and in one cell of its face, in Al₂, Al at 1.3 Å, Cu₂ at 2.1 Å, Al at 2.9 Å"], "other_endings": ["in the same DFT with LaSeF ending in LaF, Se₂ at 2.0 Å and CuAl₂ ending in Al, Cu₂ at 0.8 Å, Al at 1.5 Å, Al₂ at 2.9 Å, which ranks 0.04 J/m² behind: electron barrier 1.29 eV, hole barrier 1.16 eV, dipole +1.08 eV and work of separation 0.69 J/m², with a bare ionisation energy of 4.54 eV for LaSeF, a bare work function of 4.46 eV for CuAl₂ and Al–F nearest across (its joined cell's furthest atom, of F, moved 0.68 Å)", "in the same DFT with CuAl₂ ending in Al, Cu₂ at 0.8 Å, Al at 1.5 Å, Al₂ at 2.9 Å, which ranks 0.18 J/m² behind: electron barrier −0.07 eV, hole barrier 2.52 eV, dipole −0.13 eV and work of separation 0.63 J/m², with a bare work function of 4.46 eV for CuAl₂ and Al–Se nearest across (its joined cell's furthest atom, of Se, moved 0.39 Å; less sure, for charge in r²SCAN's own bands and a negative barrier)"], "bonding": "shortest distance across 2.46 Å (Al–Se, the film's atom first); contacts within 1.17 times their covalent radii and 0.7 Å of both atoms' shortest: Al–Se 6.5 per nm² at 2.46 Å, Al–La 3.3 per nm² at 3.56–3.62 Å", "structure": {"cell_A": [[-8.411, 0.0, 0.0], [4.205, -7.284, 0.0], [0.0, 0.0, 46.08]], "symbols": "Se La F La F Se Se La F La F Se Se La F La F Se Se La F La F Se Se La F La F Se Se La F La F Se Se La F La F Se Se La F La F Se Se La F La F Se Se La F La F Se Al Cu Cu Al Al Al Al Cu Cu Al Al Al Al Cu Cu Al Al Al Al Cu Cu Al Al Al Al Cu Cu Al Al Al Al Cu Cu Al Al Al Al Cu Cu Al Al Al Al Cu Cu Al Al Al Al Cu Cu Al Al Al", "substrate_atoms": 60, "positions_from_the_learned_potential_A": [[-6.18, -3.57, 6.77], [0.09, -2.38, 8.36], [-2.37, -1.37, 8.06], [-2.2, -6.13, 8.8], [-4.11, -4.8, 8.7], [2.03, -3.68, 10.67], [-2.04, -3.6, 10.63], [-2.1, -1.21, 12.7], [0.0, -2.43, 12.7], [-4.21, -4.86, 12.7], [-2.1, -6.07, 12.7], [2.1, -3.64, 14.75], [-2.1, -3.64, 14.75], [0.0, -2.43, 16.8], [-2.1, -1.21, 16.8], [-2.1, -6.07, 16.8], [-4.21, -4.86, 16.8], [2.1, -3.64, 18.85], [-2.1, -3.64, 18.85], [-2.1, -1.21, 20.9], [0.0, -2.43, 20.9], [-4.21, -4.86, 20.9], [-2.1, -6.07, 20.9], [-6.29, -3.63, 23.01], [-2.12, -3.64, 22.98], [-0.03, -2.46, 24.97], [-2.0, -1.17, 25.15], [-2.13, -6.09, 24.88], [-4.26, -4.87, 25.12], [-2.06, -3.82, 26.92], [-4.08, -7.21, 6.77], [2.2, -6.02, 8.36], [-0.27, -5.01, 8.06], [-4.3, -2.49, 8.8], [-6.21, -1.16, 8.7], [-0.07, -0.04, 10.67], [0.07, -7.24, 10.63], [0.0, -4.86, 12.7], [2.1, -6.07, 12.7], [-6.31, -1.21, 12.7], [-4.21, -2.43, 12.7], [0.0, 0.0, 14.75], [-4.21, -0.0, 14.75], [2.1, -6.07, 16.8], [0.0, -4.86, 16.8], [-4.21, -2.43, 16.8], [-6.31, -1.21, 16.8], [0.0, 0.0, 18.85], [-4.21, -0.0, 18.85], [0.0, -4.86, 20.9], [2.1, -6.07, 20.9], [-6.31, -1.21, 20.9], [-4.21, -2.43, 20.9], [-0.02, -0.01, 23.0], [-4.2, -0.01, 22.98], [2.09, -6.06, 25.02], [0.05, -4.83, 25.0], [-4.16, -2.42, 24.97], [-6.39, -1.31, 25.2], [-0.11, -7.25, 26.72], [-2.05, -3.8, 39.31], [-4.16, -5.02, 38.89], [-4.15, -2.59, 38.89], [-2.05, -6.23, 38.19], [-3.43, -3.8, 36.79], [-0.68, -3.8, 36.79], [-2.05, -6.23, 35.46], [-4.16, -2.59, 34.71], [-4.16, -5.01, 34.71], [-2.05, -3.8, 33.95], [-3.4, -6.22, 32.61], [-0.69, -6.23, 32.62], [-2.06, -3.8, 31.22], [-4.14, -5.04, 30.4], [-4.09, -2.59, 30.47], [-2.06, -6.29, 29.96], [-4.18, -3.85, 28.21], [0.02, -3.75, 28.25], [-6.26, -1.37, 39.31], [0.05, -2.59, 38.89], [0.05, -0.16, 38.89], [2.15, -3.8, 38.19], [0.78, -1.38, 36.79], [-4.89, -1.37, 36.79], [2.15, -3.8, 35.46], [0.05, -0.16, 34.71], [0.05, -2.59, 34.71], [-6.26, -1.37, 33.95], [0.77, -3.8, 32.61], [-4.88, -3.81, 32.61], [-6.26, -1.37, 31.31], [0.01, -2.57, 30.47], [0.04, -0.16, 30.54], [2.15, -3.79, 30.18], [-7.63, -1.3, 28.37], [-5.09, -1.41, 28.53], [2.15, -6.23, 39.31], [-4.16, -0.16, 38.89], [0.05, -5.01, 38.89], [-2.05, -1.37, 38.19], [0.78, -6.23, 36.79], [3.52, -6.23, 36.79], [-2.05, -1.37, 35.46], [0.05, -5.01, 34.71], [-4.16, -0.16, 34.71], [2.15, -6.23, 33.95], [-3.41, -1.38, 32.62], [-0.71, -1.38, 32.62], [2.16, -6.24, 31.32], [-4.14, -0.16, 30.51], [-0.01, -5.02, 30.44], [-2.03, -1.31, 29.87], [1.1, -6.19, 28.56], [3.65, -6.4, 28.24]], "relaxed_positions_A": [[-6.18, -3.57, 6.77], [0.09, -2.38, 8.36], [-2.37, -1.37, 8.06], [-2.2, -6.13, 8.8], [-4.11, -4.8, 8.7], [2.03, -3.68, 10.67], [-2.04, -3.6, 10.63], [-2.1, -1.21, 12.7], [0.0, -2.43, 12.7], [-4.21, -4.86, 12.7], [-2.1, -6.07, 12.7], [2.1, -3.64, 14.75], [-2.1, -3.64, 14.75], [0.0, -2.43, 16.8], [-2.1, -1.21, 16.8], [-2.1, -6.07, 16.8], [-4.21, -4.86, 16.8], [2.1, -3.64, 18.85], [-2.1, -3.64, 18.85], [-2.1, -1.21, 20.9], [0.0, -2.43, 20.9], [-4.21, -4.86, 20.9], [-2.1, -6.07, 20.9], [-6.29, -3.63, 22.97], [-2.11, -3.64, 22.94], [-0.02, -2.45, 25.01], [-2.02, -1.18, 25.11], [-2.13, -6.08, 24.89], [-4.26, -4.87, 25.07], [-2.05, -3.84, 26.91], [-4.08, -7.21, 6.77], [2.2, -6.02, 8.36], [-0.27, -5.01, 8.06], [-4.3, -2.49, 8.8], [-6.21, -1.16, 8.7], [-0.07, -0.04, 10.67], [0.07, -7.24, 10.63], [0.0, -4.86, 12.7], [2.1, -6.07, 12.7], [-6.31, -1.21, 12.7], [-4.21, -2.43, 12.7], [0.0, 0.0, 14.75], [-4.21, 0.0, 14.75], [2.1, -6.07, 16.8], [0.0, -4.86, 16.8], [-4.21, -2.43, 16.8], [-6.31, -1.21, 16.8], [0.0, 0.0, 18.85], [-4.21, 0.0, 18.85], [0.0, -4.86, 20.9], [2.1, -6.07, 20.9], [-6.31, -1.21, 20.9], [-4.21, -2.43, 20.9], [-0.02, -0.01, 22.97], [-4.2, -0.02, 22.94], [2.1, -6.07, 25.03], [0.06, -4.83, 24.96], [-4.16, -2.42, 24.99], [-6.37, -1.3, 25.15], [-0.12, -7.23, 26.73], [-2.06, -3.79, 39.32], [-4.16, -5.0, 38.91], [-4.16, -2.57, 38.91], [-2.06, -6.22, 38.21], [-3.44, -3.79, 36.81], [-0.69, -3.79, 36.81], [-2.06, -6.21, 35.47], [-4.16, -2.57, 34.73], [-4.16, -5.0, 34.73], [-2.06, -3.79, 33.96], [-3.39, -6.21, 32.63], [-0.69, -6.22, 32.63], [-2.06, -3.8, 31.22], [-4.15, -5.03, 30.4], [-4.08, -2.58, 30.45], [-2.08, -6.31, 29.92], [-4.15, -3.83, 28.2], [0.01, -3.75, 28.24], [-6.27, -1.36, 39.32], [0.04, -2.58, 38.91], [0.04, -0.15, 38.91], [2.15, -3.79, 38.21], [0.77, -1.36, 36.81], [-4.89, -1.36, 36.81], [2.15, -3.79, 35.47], [0.04, -0.14, 34.73], [0.04, -2.57, 34.73], [-6.26, -1.36, 33.96], [0.78, -3.79, 32.61], [-4.88, -3.79, 32.6], [-6.25, -1.36, 31.32], [0.01, -2.57, 30.48], [0.04, -0.15, 30.57], [2.15, -3.78, 30.15], [-7.64, -1.3, 28.35], [-5.12, -1.43, 28.53], [2.15, -6.22, 39.32], [-4.16, -0.15, 38.91], [0.04, -5.0, 38.91], [-2.06, -1.36, 38.21], [0.77, -6.22, 36.81], [3.52, -6.22, 36.81], [-2.06, -1.36, 35.47], [0.04, -5.0, 34.73], [-4.16, -0.14, 34.73], [2.15, -6.22, 33.96], [-3.41, -1.37, 32.63], [-0.72, -1.37, 32.64], [2.14, -6.23, 31.34], [-4.15, -0.16, 30.5], [-0.02, -5.01, 30.43], [-2.03, -1.29, 29.87], [1.12, -6.17, 28.58], [3.65, -6.39, 28.23]], "largest_force_eV_per_A": 0.014}, "notes_on_the_results": {"warnings": ["LaSeF's bare levels, and so the dipole, are those of its partly filled plane, and may be far from a real surface's. So may the line-up, where the crystals hardly bond.", "The Fermi level has reached r²SCAN's own conduction band, whose carriers hold it back, so the barriers are less sure. The edges are read just behind the relaxed atoms.", "A negative barrier's size isn't reliable, since the edges were corrected after the charge had settled, and the k-mesh misses the band's extremum. It means that there is little or no barrier, and that the other is about the gap."]}, "run_times": ["structure search with the learned potential PET-MAD and D3 (114 atoms): 340 s on 16 vCPUs (AMD EPYC).", "r²SCAN+rVV10 potentials and edges of a bulk crystal in our DFT code (6 atoms): 6 s on 16 vCPUs (AMD EPYC).", "HSE06 band edges of a bulk crystal in our DFT code (6 atoms): 10 s on 16 vCPUs (AMD EPYC).", "r²SCAN+rVV10 relaxation of a slab in our DFT code, 7 runs (54 to 114 atoms): 23 to 250 s each on 16 vCPUs (AMD EPYC, Intel Xeon).", "r²SCAN+rVV10 single point of a slab in our DFT code, 7 runs (54 to 114 atoms): 66 to 423 s each on 16 vCPUs (AMD EPYC)."]}